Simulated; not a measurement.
{"material": "Pbam Ru₅Si₃(010) on P2/c YTaO₄(001)", "family": "metals on semiconductors and insulators", "design": {"substrate": "YTaO4", "film": "Ru5Si3", "fit": 1}, "method": "One abrupt interface between two stoichiometric slabs in vacuum, at 0 K, with the film strained to the substrate. Indices are on the axes of each space group's standard setting. Each crystal was relaxed beforehand in r²SCAN+rVV10 in VASP. The learned potential PET-MAD ranked its faces and endings, and with D3 chose the arrangement, and but for magnetic metals and some other magnets set the film's thinning and inner displacements and each slab's far face, which DFT holds as they are. r²SCAN+rVV10 in our DFT code (PAW, 480 eV, dipole correction) relaxed up to 6 Å on each side of the interface, and the same atoms of each slab alone, for up to three pairs of endings. The values are those of the pair with the highest work of separation less the cost of its two cuts, which is the potential's less what the bare slabs gain in DFT. Band edges are those of the unstrained bulk crystals in HSE06, plus any spin–orbit shift from r²SCAN in VASP, lined up by the atoms' potentials in each slab's middle, and followed to the interface along any field there.", "check_against_measurements": {"summary": "The barriers were compared with published measurements on 249 pairs, whatever face was measured and with a pair's two barriers related by its measured gap, and were 0.45 eV off for electrons and 0.53 for holes (root mean square), with the largest misses on wide gaps. Their differences between two substrates under one metal beat predicting none, though for electrons only narrowly without the gaps of over 5 eV, but those between two metals on one substrate didn't: they were 0.44 eV off against 0.38, though 70% of those measured at 0.2 eV or more had the right sign. The works were compared with those of 62 pairs, mostly from liquid drops on ceramics or glass and then raised by 28% (the median by which the solid metals' calculated surface energies exceed their liquids' measured surface tensions), and were 0.76 J/m² too high on average, most of all on nitrides, SiC and diamond, and their differences were worse than predicting none (1.04 against 0.54 J/m²). The dipole is unchecked. Where two metals' barriers were calculated to differ by 0.65 eV or more, the measured difference was typically a third of that, so a ranking of metals is the calculation's, and may not hold in real contacts. The 25 electron barriers that were calculated at 0.6 eV or less, with 1.5 eV or more for holes, were 0.5 eV too low on average. About a fifth of the library was added after this comparison: most of its magnets, ordered alloys and semimetals, every crystal of over 24 atoms, and those with Pr, Nd or a noble gas. Eleven electron barriers with those metals, seven of them Cr's, were then 0.77 eV off, or 0.43 without Cr on BN, which was 2.2 eV too low. Three more were stopped unfinished.", "properties": {"electron barrier": {"bar": "missed, with an error in a change of substrate of 0.63 eV, against a bar of 0.40 and 1.31 for predicting no change", "least_change_taken_as_resolved": "0.65 eV"}, "hole barrier": {"bar": "missed, with an error in a change of substrate of 0.80 eV, against a bar of 0.40 and 1.71 for predicting no change", "least_change_taken_as_resolved": "0.8 eV"}}, "failed": {"a barrier's change between two metals on one substrate": "an error of 0.44 eV, against a bar of 0.40 and 0.38 for predicting no change", "work of separation": "an error in a change of 1.04 J/m², against a bar of 0.45 and 0.54 for predicting no change"}}, "known_limit": "Against measurements of liquid metals on crystals with a gap, this method's works of separation did worse than predicting no change. They are those of ideal, clean faces, and can be many times the measured ones, above all on diamond, SiC and nitrides.", "warnings": ["Nothing tests how far the two crystals would react in time, or whether this interface could be grown. Other faces, endings or oxygen contents can give very different values."], "caution": "Some of these results are doubtful; see the notes after them.", "substrate": {"formula": "YTaO4", "space_group": "P2/c", "lattice_lengths_A": [5.108, 5.432, 5.293], "face": "(001)", "cells_in_the_ending": 1, "outer_planes_before_relaxing": "O, O at 0.5 Å, YTa at 1.3 Å, O at 2.1 Å (the cut goes through a plane of O₂, and leaves it partly filled, with O)", "on_the_relaxed_bare_face": "each element's outermost atom lies at a depth of 0.0 Å for O, 1.1 Å for Ta and 1.1 Å for Y", "hse06_gap_eV": 5.63, "r2scan_rvv10_gap_without_spin_orbit_coupling_eV": 4.56, "spin_orbit_coupling_included": true, "bare_ionisation_energy_eV": 8.63, "bare_electron_affinity_eV": 3.0}, "film": {"formula": "Ru5Si3", "space_group": "Pbam", "lattice_lengths_A": [5.232, 9.775, 4.016], "face": "(010)", "cells_in_the_ending": 1, "outer_planes_before_relaxing": "RuSi, RuSi at 1.2 Å, Ru at 2.2 Å, Ru at 2.7 Å", "on_the_relaxed_bare_face": "each element's outermost atom lies at a depth of 0.0 Å for Si and 0.1 Å for Ru", "note": "The lattice lengths are the unstrained crystal's, and the bare levels the strained film's.", "bare_work_function_eV": 4.53}, "fit": "4 cells of Ru₅Si₃(010) on 3 of YTaO₄(001), with [100] along [100], in 83.2 Å² and 222 atoms; the film is strained by +1.4% and −2.4% in the plane and +0.7% along its normal", "values": {"electron_barrier_eV": 1.52, "hole_barrier_eV": 4.12, "work_of_separation_J_per_m2": 1.21, "shortest_distance_across_A": 1.73, "interface_dipole_eV": 0.02}, "standard_errors": {}, "definitions": {"electron_barrier_eV": "The substrate's conduction edge less the Fermi level.", "hole_barrier_eV": "The Fermi level less the substrate's valence edge.", "work_of_separation_J_per_m2": "The energy to part the interface into two relaxed slabs, with the film still strained.", "shortest_distance_across_A": "The shortest distance between an atom of the substrate and one of the film.", "interface_dipole_eV": "How far joining raises the film's levels against the substrate's, from where a common vacuum level puts them."}, "search": ["the learned potential PET-MAD, with D3's dispersion, relaxed 96 placings of 3 pairs of endings, and has a work of separation of 1.36 J/m² for this one", "YTaO₄ ends, before relaxing and in one cell of its face, in O, O at 0.5 Å, YTa at 1.3 Å, O at 2.1 Å (the cut goes through a plane of O₂, and leaves it partly filled, with O)", "Ru₅Si₃ ends, before relaxing and in one cell of its face, in RuSi, RuSi at 1.2 Å, Ru at 2.2 Å, Ru at 2.7 Å"], "other_endings": ["in the same DFT with Ru₅Si₃ ending in RuSi, Ru at 1.2 Å, Ru at 1.6 Å, RuSi at 2.6 Å, which ranks 0.19 J/m² behind: electron barrier 1.60 eV, hole barrier 4.03 eV, dipole +0.17 eV and work of separation 1.03 J/m², with a bare work function of 4.77 eV for Ru₅Si₃ and Si–O nearest across (its joined cell's furthest atom, of O, moved 1.20 Å)", "in the same DFT with Ru₅Si₃ ending in RuSi, RuSi at 1.3 Å, RuSi at 2.5 Å, which ranks 0.38 J/m² behind: electron barrier 1.60 eV, hole barrier 4.04 eV, dipole +0.17 eV and work of separation 1.10 J/m², with a bare work function of 4.76 eV for Ru₅Si₃ and Si–O nearest across (its joined cell's furthest atom, of O, moved 0.93 Å)"], "bonding": "shortest distance across 1.73 Å (Si–O, the film's atom first); contacts within 1.17 times their covalent radii and 0.7 Å of both atoms' shortest: Si–O 3.6 per nm² at 1.73–1.77 Å, Ru–O 4.8 per nm² at 2.07–2.27 Å, Ru–Ta 2.4 per nm² at 2.73–2.75 Å, Si–Y 1.2 per nm² at 3.17 Å, Ru–Y 1.2 per nm² at 3.49 Å", "structure": {"cell_A": [[5.108, 0.0, 0.0], [0.0, 16.295, 0.0], [0.0, 0.0, 46.08]], "symbols": "O O Y Ta O O O O Y Ta O O O O Y Ta O O O O Y Ta O O O O Y Ta O O O O Y Ta O O O O Y Ta O O O O Y Ta O O O O Y Ta O O O O Y Ta O O O O Y Ta O O O O Y Ta O O O O Y Ta O O O O Y Ta O O O O Y Ta O O O O Y Ta O O O O Y Ta O O O O Y Ta O O O O Y Ta O O O O Y Ta O O O O Y Ta O O Ru Si Ru Ru Si Ru Ru Si Ru Si Ru Ru Si Ru Ru Si Ru Si Ru Ru Si Ru Ru Si Ru Si Ru Ru Si Ru Ru Si Ru Si Ru Ru Si Ru Ru Si Ru Si Ru Ru Si Ru Ru Si Ru Si Ru Ru Si Ru Ru Si Ru Si Ru Ru Si Ru Ru Si Ru Si Ru Ru Si Ru Ru Si Ru Si Ru Ru Si Ru Ru Si Ru Si Ru Ru Si Ru Ru Si Ru Si Ru Ru Si Ru Ru Si", "substrate_atoms": 126, "positions_from_the_learned_potential_A": [[0.2, 2.72, 6.78], [3.31, 0.32, 6.95], [1.83, 4.14, 7.87], [4.41, 1.51, 7.82], [0.62, 0.37, 8.57], [3.09, 2.47, 8.91], [0.45, 2.99, 9.39], [3.04, 5.03, 9.64], [1.64, 1.29, 10.47], [4.21, 3.82, 10.48], [0.25, 5.04, 11.28], [2.87, 3.03, 11.69], [0.13, 2.42, 11.9], [2.73, 0.44, 12.32], [1.35, 4.16, 13.11], [3.91, 1.66, 13.11], [5.09, 0.44, 13.9], [2.58, 2.38, 14.39], [4.94, 3.05, 14.46], [2.42, 4.99, 14.95], [1.05, 1.27, 15.74], [3.61, 3.77, 15.74], [4.79, 4.99, 16.53], [2.28, 3.05, 17.01], [4.64, 2.38, 17.09], [2.12, 0.44, 17.58], [0.75, 4.16, 18.37], [3.31, 1.66, 18.37], [4.49, 0.44, 19.16], [1.98, 2.42, 19.63], [4.36, 3.02, 19.83], [1.82, 5.01, 20.24], [0.44, 1.29, 21.01], [2.98, 3.79, 21.0], [4.14, 5.05, 21.75], [1.67, 2.99, 22.21], [4.04, 2.44, 22.64], [1.33, 0.6, 23.04], [0.21, 4.23, 23.48], [2.66, 1.67, 23.81], [3.66, 0.1, 24.12], [1.87, 3.24, 24.85], [0.2, 8.15, 6.78], [3.31, 5.75, 6.95], [1.83, 9.57, 7.87], [4.41, 6.94, 7.82], [0.62, 5.81, 8.57], [3.09, 7.9, 8.91], [0.45, 8.42, 9.39], [3.04, 10.46, 9.64], [1.64, 6.72, 10.47], [4.21, 9.25, 10.48], [0.25, 10.48, 11.28], [2.87, 8.46, 11.69], [0.13, 7.85, 11.9], [2.73, 5.88, 12.32], [1.35, 9.59, 13.11], [3.91, 7.09, 13.11], [5.09, 5.88, 13.9], [2.58, 7.81, 14.39], [4.94, 8.48, 14.46], [2.42, 10.42, 14.95], [1.05, 6.7, 15.74], [3.61, 9.21, 15.74], [4.79, 10.42, 16.53], [2.28, 8.48, 17.01], [4.64, 7.81, 17.09], [2.12, 5.88, 17.58], [0.75, 9.59, 18.37], [3.31, 7.09, 18.37], [4.49, 5.88, 19.16], [1.98, 7.86, 19.61], [4.36, 8.46, 19.78], [1.85, 10.48, 20.21], [0.49, 6.76, 20.99], [3.0, 9.25, 20.98], [4.23, 10.41, 21.79], [1.76, 8.44, 22.19], [4.19, 7.8, 22.52], [1.43, 5.98, 22.99], [0.22, 9.57, 23.63], [2.92, 6.98, 23.68], [3.68, 5.43, 24.41], [1.95, 8.33, 24.77], [0.2, 13.58, 6.78], [3.31, 11.18, 6.95], [1.83, 15.0, 7.87], [4.41, 12.37, 7.82], [0.62, 11.24, 8.57], [3.09, 13.33, 8.91], [0.45, 13.86, 9.39], [3.04, 15.9, 9.64], [1.64, 12.15, 10.47], [4.21, 14.68, 10.48], [0.25, 15.91, 11.28], [2.87, 13.9, 11.69], [0.13, 13.28, 11.9], [2.73, 11.31, 12.32], [1.35, 15.02, 13.11], [3.91, 12.52, 13.11], [5.09, 11.31, 13.9], [2.58, 13.24, 14.39], [4.94, 13.92, 14.46], [2.42, 15.85, 14.95], [1.05, 12.13, 15.74], [3.61, 14.64, 15.74], [4.79, 15.85, 16.53], [2.28, 13.92, 17.01], [4.64, 13.24, 17.09], [2.12, 11.31, 17.58], [0.75, 15.02, 18.37], [3.31, 12.52, 18.37], [4.49, 11.31, 19.16], [1.98, 13.28, 19.64], [4.36, 13.87, 19.78], [1.83, 15.89, 20.27], [0.45, 12.15, 21.01], [3.02, 14.65, 20.99], [4.24, 15.85, 21.71], [1.7, 13.88, 22.25], [4.08, 13.33, 22.54], [1.53, 11.25, 22.91], [0.2, 15.04, 23.6], [2.7, 12.49, 23.67], [3.94, 11.19, 24.29], [1.22, 13.36, 24.73], [3.48, 14.29, 39.3], [1.01, 14.29, 39.27], [4.56, 12.25, 38.58], [1.92, 12.25, 38.16], [2.96, 14.29, 37.04], [0.38, 14.28, 36.91], [3.77, 12.25, 35.95], [1.25, 12.25, 35.87], [2.09, 14.28, 34.75], [4.5, 14.29, 34.57], [0.44, 12.25, 33.65], [3.0, 12.25, 33.19], [1.94, 14.29, 32.28], [4.63, 14.28, 32.05], [1.21, 12.22, 30.97], [3.8, 12.23, 30.97], [2.9, 14.26, 29.97], [0.56, 14.22, 29.57], [4.53, 12.29, 28.71], [1.98, 12.42, 28.25], [3.15, 14.33, 27.4], [0.35, 14.41, 26.87], [3.68, 12.03, 26.15], [1.07, 12.29, 26.11], [3.48, 2.06, 39.3], [1.01, 2.06, 39.27], [4.56, 0.03, 38.58], [1.92, 0.03, 38.16], [2.96, 2.07, 37.04], [0.38, 2.06, 36.91], [3.77, 0.03, 35.95], [1.25, 0.03, 35.87], [2.09, 2.06, 34.75], [4.5, 2.07, 34.57], [0.44, 0.03, 33.65], [3.0, 0.03, 33.19], [1.94, 2.07, 32.28], [4.63, 2.06, 32.05], [1.23, 0.05, 30.99], [3.8, 0.03, 30.99], [3.05, 2.04, 29.83], [0.59, 2.06, 29.8], [4.47, 16.08, 28.73], [1.91, 16.27, 28.38], [2.79, 2.07, 27.4], [0.05, 2.05, 27.53], [3.49, 0.22, 26.12], [1.0, 0.32, 26.27], [3.48, 6.14, 39.3], [1.01, 6.14, 39.27], [4.56, 4.1, 38.58], [1.92, 4.1, 38.16], [2.96, 6.14, 37.04], [0.38, 6.14, 36.91], [3.77, 4.1, 35.95], [1.25, 4.1, 35.87], [2.09, 6.14, 34.75], [4.5, 6.14, 34.57], [0.44, 4.1, 33.65], [3.0, 4.1, 33.19], [1.94, 6.14, 32.28], [4.63, 6.14, 32.05], [1.24, 4.09, 30.97], [3.78, 4.09, 31.0], [2.92, 6.16, 29.93], [0.57, 6.2, 29.58], [4.52, 4.27, 28.79], [1.96, 4.06, 28.32], [3.19, 6.15, 27.46], [0.49, 6.05, 27.07], [3.71, 4.18, 26.1], [0.93, 3.79, 26.26], [3.48, 10.21, 39.3], [1.01, 10.21, 39.27], [4.56, 8.17, 38.58], [1.92, 8.18, 38.16], [2.96, 10.21, 37.04], [0.38, 10.21, 36.91], [3.77, 8.18, 35.95], [1.25, 8.17, 35.87], [2.09, 10.21, 34.75], [4.5, 10.21, 34.57], [0.44, 8.17, 33.65], [3.0, 8.18, 33.19], [1.94, 10.22, 32.28], [4.63, 10.21, 32.05], [1.21, 8.21, 30.97], [3.78, 8.21, 30.96], [2.92, 10.24, 29.85], [0.49, 10.24, 29.62], [4.56, 8.18, 28.72], [2.0, 8.12, 28.27], [3.19, 10.13, 27.49], [0.52, 10.24, 27.13], [3.72, 8.18, 26.09], [0.94, 8.13, 26.19]], "relaxed_positions_A": [[0.2, 2.72, 6.78], [3.31, 0.32, 6.95], [1.83, 4.14, 7.87], [4.41, 1.51, 7.82], [0.62, 0.37, 8.57], [3.09, 2.47, 8.91], [0.45, 2.99, 9.39], [3.04, 5.03, 9.64], [1.64, 1.29, 10.47], [4.21, 3.82, 10.48], [0.25, 5.04, 11.28], [2.87, 3.03, 11.69], [0.13, 2.42, 11.9], [2.73, 0.44, 12.32], [1.35, 4.16, 13.11], [3.91, 1.66, 13.11], [5.09, 0.44, 13.9], [2.58, 2.38, 14.39], [4.94, 3.05, 14.46], [2.42, 4.99, 14.95], [1.05, 1.27, 15.74], [3.61, 3.77, 15.74], [4.79, 4.99, 16.53], [2.28, 3.05, 17.01], [4.64, 2.38, 17.09], [2.12, 0.44, 17.58], [0.75, 4.16, 18.37], [3.31, 1.66, 18.37], [4.49, 0.44, 19.16], [1.97, 2.4, 19.61], [4.35, 3.03, 19.77], [1.8, 5.0, 20.24], [0.44, 1.28, 21.02], [3.0, 3.78, 20.99], [4.14, 5.06, 21.72], [1.66, 2.98, 22.18], [4.04, 2.48, 22.51], [1.46, 0.51, 22.98], [0.22, 4.24, 23.47], [2.68, 1.7, 23.73], [3.93, 0.4, 24.21], [1.79, 3.13, 24.81], [0.2, 8.15, 6.78], [3.31, 5.75, 6.95], [1.83, 9.57, 7.87], [4.41, 6.94, 7.82], [0.62, 5.81, 8.57], [3.09, 7.9, 8.91], [0.45, 8.42, 9.39], [3.04, 10.46, 9.64], [1.64, 6.72, 10.47], [4.21, 9.25, 10.48], [0.25, 10.48, 11.28], [2.87, 8.46, 11.69], [0.13, 7.85, 11.9], [2.73, 5.88, 12.32], [1.35, 9.59, 13.11], [3.91, 7.09, 13.11], [5.09, 5.88, 13.9], [2.58, 7.81, 14.39], [4.94, 8.48, 14.46], [2.42, 10.42, 14.95], [1.05, 6.7, 15.74], [3.61, 9.21, 15.74], [4.79, 10.42, 16.53], [2.28, 8.48, 17.01], [4.64, 7.81, 17.09], [2.12, 5.88, 17.58], [0.75, 9.59, 18.37], [3.31, 7.09, 18.37], [4.49, 5.88, 19.16], [1.96, 7.85, 19.59], [4.34, 8.46, 19.76], [1.85, 10.48, 20.16], [0.48, 6.77, 21.01], [2.97, 9.25, 20.98], [4.2, 10.41, 21.78], [1.69, 8.47, 22.15], [4.13, 7.8, 22.52], [1.38, 6.01, 23.0], [0.18, 9.56, 23.62], [2.92, 6.92, 23.73], [3.61, 5.3, 24.35], [1.82, 8.24, 24.76], [0.2, 13.58, 6.78], [3.31, 11.18, 6.95], [1.83, 15.0, 7.87], [4.41, 12.37, 7.82], [0.62, 11.24, 8.57], [3.09, 13.33, 8.91], [0.45, 13.86, 9.39], [3.04, 15.9, 9.64], [1.64, 12.15, 10.47], [4.21, 14.68, 10.48], [0.25, 15.91, 11.28], [2.87, 13.9, 11.69], [0.13, 13.28, 11.9], [2.73, 11.31, 12.32], [1.35, 15.02, 13.11], [3.91, 12.52, 13.11], [5.09, 11.31, 13.9], [2.58, 13.24, 14.39], [4.94, 13.92, 14.46], [2.42, 15.85, 14.95], [1.05, 12.13, 15.74], [3.61, 14.64, 15.74], [4.79, 15.85, 16.53], [2.28, 13.92, 17.01], [4.64, 13.24, 17.09], [2.12, 11.31, 17.58], [0.75, 15.02, 18.37], [3.31, 12.52, 18.37], [4.49, 11.31, 19.16], [1.97, 13.27, 19.62], [4.35, 13.89, 19.76], [1.82, 15.88, 20.24], [0.43, 12.14, 21.02], [3.0, 14.64, 21.0], [4.2, 15.86, 21.74], [1.65, 13.89, 22.22], [4.03, 13.33, 22.5], [1.53, 11.2, 22.83], [0.17, 15.03, 23.61], [2.65, 12.44, 23.62], [3.89, 11.19, 24.27], [1.1, 13.23, 24.64], [3.39, 14.18, 39.34], [0.92, 14.18, 39.31], [4.47, 12.14, 38.62], [1.83, 12.14, 38.2], [2.87, 14.18, 37.08], [0.29, 14.18, 36.94], [3.68, 12.14, 35.99], [1.16, 12.14, 35.91], [2.0, 14.18, 34.79], [4.41, 14.18, 34.6], [0.35, 12.14, 33.69], [2.91, 12.14, 33.23], [1.85, 14.18, 32.32], [4.54, 14.18, 32.09], [1.15, 12.1, 31.01], [3.72, 12.12, 31.02], [2.83, 14.15, 29.97], [0.48, 14.12, 29.62], [4.46, 12.17, 28.76], [1.9, 12.24, 28.29], [3.03, 14.19, 27.42], [0.28, 14.29, 27.05], [3.59, 11.99, 26.17], [0.98, 12.25, 26.07], [3.39, 1.96, 39.34], [0.92, 1.96, 39.31], [4.47, -0.08, 38.62], [1.83, -0.08, 38.2], [2.87, 1.96, 37.08], [0.29, 1.96, 36.94], [3.68, -0.08, 35.99], [1.16, -0.08, 35.91], [2.0, 1.96, 34.79], [4.41, 1.96, 34.6], [0.35, -0.08, 33.69], [2.91, -0.08, 33.23], [1.85, 1.96, 32.32], [4.54, 1.96, 32.09], [1.15, -0.06, 31.04], [3.7, -0.07, 31.04], [2.95, 1.96, 29.84], [0.48, 1.95, 29.8], [4.4, 16.04, 28.81], [1.86, 16.18, 28.45], [2.78, 1.96, 27.39], [0.05, 1.93, 27.5], [3.47, 0.02, 26.18], [1.0, 0.16, 26.31], [3.39, 6.03, 39.34], [0.92, 6.03, 39.31], [4.47, 3.99, 38.62], [1.83, 4.0, 38.2], [2.87, 6.03, 37.08], [0.29, 6.03, 36.94], [3.68, 3.99, 35.99], [1.16, 3.99, 35.91], [2.0, 6.03, 34.79], [4.41, 6.03, 34.6], [0.35, 3.99, 33.69], [2.91, 3.99, 33.23], [1.85, 6.04, 32.32], [4.54, 6.03, 32.09], [1.17, 3.97, 31.02], [3.71, 4.0, 31.03], [2.85, 6.06, 29.93], [0.49, 6.08, 29.6], [4.48, 4.12, 28.82], [1.92, 3.99, 28.33], [3.08, 6.05, 27.49], [0.38, 5.94, 27.08], [3.7, 4.09, 26.11], [0.9, 3.67, 26.24], [3.39, 10.1, 39.34], [0.92, 10.1, 39.31], [4.47, 8.07, 38.62], [1.83, 8.07, 38.2], [2.87, 10.11, 37.08], [0.29, 10.1, 36.94], [3.68, 8.07, 35.99], [1.16, 8.07, 35.91], [2.0, 10.1, 34.79], [4.41, 10.11, 34.6], [0.35, 8.07, 33.69], [2.91, 8.07, 33.23], [1.85, 10.11, 32.32], [4.54, 10.1, 32.09], [1.16, 8.09, 31.01], [3.72, 8.08, 31.0], [2.86, 10.11, 29.9], [0.45, 10.13, 29.58], [4.52, 8.09, 28.73], [1.94, 8.07, 28.31], [3.13, 10.06, 27.51], [0.44, 10.17, 27.06], [3.62, 8.02, 26.13], [0.84, 8.02, 26.18]], "largest_force_eV_per_A": 0.036}, "notes_on_the_results": {"warnings": ["YTaO₄'s bare levels, and so the dipole, are those of its partly filled plane, and may be far from a real surface's. So may the line-up, where the crystals hardly bond."]}, "run_times": ["structure search with the learned potential PET-MAD and D3 (222 atoms): 757 s on 16 vCPUs (AMD EPYC).", "r²SCAN+rVV10 potentials and edges of a bulk crystal in our DFT code (12 atoms): 4 s on 16 vCPUs (AMD EPYC).", "HSE06 band edges of a bulk crystal in our DFT code (12 atoms): 12 s on 16 vCPUs (AMD EPYC).", "r²SCAN+rVV10 relaxation of a slab in our DFT code, 7 runs (96 to 222 atoms): 173 to 3,619 s each on 16 vCPUs (AMD EPYC, Intel Xeon).", "r²SCAN+rVV10 single point of a slab in our DFT code, 3 runs (222 atoms): 205 to 354 s each on 60 vCPUs (AMD EPYC, Intel Xeon).", "r²SCAN+rVV10 single point of a slab in our DFT code, 4 runs (96 to 126 atoms): 85 to 180 s each on 16 vCPUs (AMD EPYC, Intel Xeon)."]}